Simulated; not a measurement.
{"series": "W clusters on bare hexagonal La₂O₃(0001)", "what_changes": "the number of atoms", "about": "These values are gathered from the members' own records, and the series may have further members that aren't given here. A pair of members is compared in the methods that have both. The methods disagree on it if two put it in opposite orders, each by more than any stated margin, and it's otherwise too close to tell if one is within that margin. Signs are counted likewise. A percentage is null where the mean size is within the margin. Agreement between methods doesn't show that they're right.", "quantities": [{"quantity": "heaped less flat, for the whole cluster (positive if flat is lower), in eV", "methods_and_checks": ["Slab DFT in our DFT code, on the lowest flat and heaped clusters that a search with learned potentials and DFT found. Each semilocal method relaxed those, and any hybrid's or VASP's values are single points. A positive binding is a gain. One that breaks or much stretches a bond of the slab counts as reacted, and is used only where no other was found, or where most clusters react. A cluster is heaped if an atom sits on top of others, or stands over 1.2 Å above one and clearly further from the slab, so an upright one counts. Any other is called flat, and can be tilted, puckered or even three-dimensional. Either may be a saddle. This method missed our own marks against measurements. In r²SCAN+rVV10, dimers' binding on metals had a median error of 47% (0.09 eV; always guessing the measured median gives 34%), too strong in 6 of 14, with the right sign in 10 of 11 changes over 0.1 eV. Lone atoms' binding, nearly all on metals, had a median error of 26% (0.53 eV; always guessing the measured median gives 15%), too strong in 21 of 26, with the right sign in 48 of 62 changes over 0.1 eV. Whether the flat cluster of six is the lower gave the observed wetting in 50 of 59 pairs, and wrongly said 'wets' in 9 and 'does not wet' in 0, while guessing that metals alone are wetted gets 50. No nitride, silica or passivated face was among these. The search can miss a form's lowest cluster, and the slab, its mesh or a sheet's cell can be too small. A search of twice the effort from another seed, on 25 random pairs whose surface mostly stays intact, ended over 0.1 eV lower for 8 of 129 structures and as much higher for 1 (by at most 1.2 eV, or 11% of that one's binding against free atoms). It found 6 forms that the first hadn't, and missed 3. With a denser mesh (and a metal one layer thicker) or a wider sheet, the binding per atom of 12 clusters of four against free atoms moved by at most 0.09 eV (2%). Heaped less flat moved by at most 0.11 eV (10% of its mean size), but for one case whose new search missed the lowest heap, by 2.0 eV."], "members": [{"member": "2 atoms", "r²SCAN+rVV10": 1.93, "PBEsol": 2.14, "rev-vdW-DF2": 2.0, "HSE06+D3(BJ)": 1.86}, {"member": "3 atoms", "r²SCAN+rVV10": 1.99, "PBEsol": 1.78, "rev-vdW-DF2": 1.74}, {"member": "4 atoms", "note": "Its own record lists doubts.", "r²SCAN+rVV10": 0.78, "rev-vdW-DF2": 0.7, "HSE06+D3(BJ)": 0.84}, {"member": "5 atoms", "note": "Its flat form's atoms differ in height by 0.8 Å, so that form isn't a level layer. Its own record lists doubts.", "r²SCAN+rVV10": -0.57, "PBEsol": -0.47, "rev-vdW-DF2": -0.61}, {"member": "6 atoms", "note": "Its flat form's atoms differ in height by 0.9 Å, so that form isn't a level layer. Its own record lists doubts.", "r²SCAN+rVV10": -0.87, "PBEsol": -0.67, "rev-vdW-DF2": -0.71, "HSE06+D3(BJ)": -0.31}], "agreement": {"margin": 0.05, "all methods": {"on_each_member's_sign": {"agree": 5, "disagree": 0}, "on_each_pair's_order": {"agree": 9, "disagree": 1}}, "rev-vdW-DF2 against r²SCAN+rVV10": {"on_each_member's_sign": {"agree": 5, "disagree": 0}, "on_each_pair's_order": {"agree": 9, "disagree": 1}, "mean_difference": -0.028, "mean_absolute_difference_as_percent_of_the_mean_size": 9.8, "mean_absolute_difference_in_changes_between_members_as_percent_of_their_mean_size": 11.8}, "PBEsol against r²SCAN+rVV10": {"on_each_member's_sign": {"agree": 4, "disagree": 0}, "on_each_pair's_order": {"agree": 5, "disagree": 1}, "mean_difference": 0.075, "mean_absolute_difference_as_percent_of_the_mean_size": 13.4, "mean_absolute_difference_in_changes_between_members_as_percent_of_their_mean_size": 12.3}, "HSE06+D3(BJ) against r²SCAN+rVV10": {"on_each_member's_sign": {"agree": 3, "disagree": 0}, "on_each_pair's_order": {"agree": 3, "disagree": 0}, "mean_difference": 0.183, "mean_absolute_difference_as_percent_of_the_mean_size": 19.3, "mean_absolute_difference_in_changes_between_members_as_percent_of_their_mean_size": 22.5}}}, {"quantity": "binding of the last atom, against a lone adatom, in eV", "methods_and_checks": ["Slab DFT in our DFT code, on the lowest flat and heaped clusters that a search with learned potentials and DFT found. Each semilocal method relaxed those, and any hybrid's or VASP's values are single points. A positive binding is a gain. One that breaks or much stretches a bond of the slab counts as reacted, and is used only where no other was found, or where most clusters react. A cluster is heaped if an atom sits on top of others, or stands over 1.2 Å above one and clearly further from the slab, so an upright one counts. Any other is called flat, and can be tilted, puckered or even three-dimensional. Either may be a saddle. This method missed our own marks against measurements. In r²SCAN+rVV10, dimers' binding on metals had a median error of 47% (0.09 eV; always guessing the measured median gives 34%), too strong in 6 of 14, with the right sign in 10 of 11 changes over 0.1 eV. Lone atoms' binding, nearly all on metals, had a median error of 26% (0.53 eV; always guessing the measured median gives 15%), too strong in 21 of 26, with the right sign in 48 of 62 changes over 0.1 eV. Whether the flat cluster of six is the lower gave the observed wetting in 50 of 59 pairs, and wrongly said 'wets' in 9 and 'does not wet' in 0, while guessing that metals alone are wetted gets 50. No nitride, silica or passivated face was among these. The search can miss a form's lowest cluster, and the slab, its mesh or a sheet's cell can be too small. A search of twice the effort from another seed, on 25 random pairs whose surface mostly stays intact, ended over 0.1 eV lower for 8 of 129 structures and as much higher for 1 (by at most 1.2 eV, or 11% of that one's binding against free atoms). It found 6 forms that the first hadn't, and missed 3. With a denser mesh (and a metal one layer thicker) or a wider sheet, the binding per atom of 12 clusters of four against free atoms moved by at most 0.09 eV (2%). Heaped less flat moved by at most 0.11 eV (10% of its mean size), but for one case whose new search missed the lowest heap, by 2.0 eV."], "members": [{"member": "2 atoms", "r²SCAN+rVV10": 3.09, "PBEsol": 3.0, "rev-vdW-DF2": 3.1, "HSE06+D3(BJ)": 2.89}, {"member": "3 atoms", "r²SCAN+rVV10": 4.07, "PBEsol": 3.63, "rev-vdW-DF2": 3.67}, {"member": "4 atoms", "note": "Its own record lists doubts.", "r²SCAN+rVV10": 3.79, "rev-vdW-DF2": 3.65}, {"member": "5 atoms", "note": "Its flat form's atoms differ in height by 0.8 Å, so that form isn't a level layer. Its own record lists doubts.", "r²SCAN+rVV10": 3.87, "rev-vdW-DF2": 4.02}, {"member": "6 atoms", "note": "Its flat form's atoms differ in height by 0.9 Å, so that form isn't a level layer. Its own record lists doubts.", "r²SCAN+rVV10": 4.34, "PBEsol": 4.16, "rev-vdW-DF2": 4.06}], "agreement": {"margin": 0.05, "all methods": {"on_each_member's_sign": {"agree": 5, "disagree": 0}, "on_each_pair's_order": {"agree": 7, "disagree": 1, "too_close_to_tell": 2}}, "rev-vdW-DF2 against r²SCAN+rVV10": {"on_each_member's_sign": {"agree": 5, "disagree": 0}, "on_each_pair's_order": {"agree": 7, "disagree": 1, "too_close_to_tell": 2}, "mean_difference": -0.132, "mean_absolute_difference_as_percent_of_the_mean_size": 5.1, "mean_absolute_difference_in_changes_between_members_as_percent_of_their_mean_size": 50.0}, "PBEsol against r²SCAN+rVV10": {"on_each_member's_sign": {"agree": 3, "disagree": 0}, "on_each_pair's_order": {"agree": 3, "disagree": 0}, "mean_difference": -0.237, "mean_absolute_difference_as_percent_of_the_mean_size": 6.2, "mean_absolute_difference_in_changes_between_members_as_percent_of_their_mean_size": 28.0}}}, {"quantity": "energy per atom over the bulk metal, in eV", "methods_and_checks": ["Slab DFT in our DFT code, on the lowest flat and heaped clusters that a search with learned potentials and DFT found. Each semilocal method relaxed those, and any hybrid's or VASP's values are single points. A positive binding is a gain. One that breaks or much stretches a bond of the slab counts as reacted, and is used only where no other was found, or where most clusters react. A cluster is heaped if an atom sits on top of others, or stands over 1.2 Å above one and clearly further from the slab, so an upright one counts. Any other is called flat, and can be tilted, puckered or even three-dimensional. Either may be a saddle. This method missed our own marks against measurements. In r²SCAN+rVV10, dimers' binding on metals had a median error of 47% (0.09 eV; always guessing the measured median gives 34%), too strong in 6 of 14, with the right sign in 10 of 11 changes over 0.1 eV. Lone atoms' binding, nearly all on metals, had a median error of 26% (0.53 eV; always guessing the measured median gives 15%), too strong in 21 of 26, with the right sign in 48 of 62 changes over 0.1 eV. Whether the flat cluster of six is the lower gave the observed wetting in 50 of 59 pairs, and wrongly said 'wets' in 9 and 'does not wet' in 0, while guessing that metals alone are wetted gets 50. No nitride, silica or passivated face was among these. The search can miss a form's lowest cluster, and the slab, its mesh or a sheet's cell can be too small. A search of twice the effort from another seed, on 25 random pairs whose surface mostly stays intact, ended over 0.1 eV lower for 8 of 129 structures and as much higher for 1 (by at most 1.2 eV, or 11% of that one's binding against free atoms). It found 6 forms that the first hadn't, and missed 3. With a denser mesh (and a metal one layer thicker) or a wider sheet, the binding per atom of 12 clusters of four against free atoms moved by at most 0.09 eV (2%). Heaped less flat moved by at most 0.11 eV (10% of its mean size), but for one case whose new search missed the lowest heap, by 2.0 eV."], "members": [{"member": "2 atoms", "r²SCAN+rVV10": 4.63, "PBEsol": 4.45, "rev-vdW-DF2": 4.3}, {"member": "3 atoms", "r²SCAN+rVV10": 3.79, "PBEsol": 3.74, "rev-vdW-DF2": 3.6}, {"member": "4 atoms", "note": "Its own record lists doubts.", "r²SCAN+rVV10": 3.44, "rev-vdW-DF2": 3.25}, {"member": "5 atoms", "note": "Its flat form's atoms differ in height by 0.8 Å, so that form isn't a level layer. Its own record lists doubts.", "r²SCAN+rVV10": 3.21, "PBEsol": 3.1, "rev-vdW-DF2": 2.96}, {"member": "6 atoms", "note": "Its flat form's atoms differ in height by 0.9 Å, so that form isn't a level layer. Its own record lists doubts.", "r²SCAN+rVV10": 2.98, "PBEsol": 2.88, "rev-vdW-DF2": 2.77}], "agreement": {"margin": 0.04, "all methods": {"on_each_member's_sign": {"agree": 5, "disagree": 0}, "on_each_pair's_order": {"agree": 10, "disagree": 0}}, "rev-vdW-DF2 against r²SCAN+rVV10": {"on_each_member's_sign": {"agree": 5, "disagree": 0}, "on_each_pair's_order": {"agree": 10, "disagree": 0}, "mean_difference": -0.234, "mean_absolute_difference_as_percent_of_the_mean_size": 6.5, "mean_absolute_difference_in_changes_between_members_as_percent_of_their_mean_size": 8.8}, "PBEsol against r²SCAN+rVV10": {"on_each_member's_sign": {"agree": 4, "disagree": 0}, "on_each_pair's_order": {"agree": 6, "disagree": 0}, "mean_difference": -0.11, "mean_absolute_difference_as_percent_of_the_mean_size": 3.0, "mean_absolute_difference_in_changes_between_members_as_percent_of_their_mean_size": 7.2}}}]}